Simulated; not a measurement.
{"series": "Co clusters on bare Si(100), with buckled dimers (p(2×2))", "what_changes": "the number of atoms", "about": "These values are gathered from the members' own records, and the series may have further members that aren't given here. A pair of members is compared in the methods that have both. The methods disagree on it if two put it in opposite orders, each by more than any stated margin, and it's otherwise too close to tell if one is within that margin. Signs are counted likewise. A percentage is null where the mean size is within the margin. Agreement between methods doesn't show that they're right.", "quantities": [{"quantity": "binding of the last atom, against a lone adatom, in eV", "methods_and_checks": ["Slab DFT in our DFT code, on the lowest flat and heaped clusters that a search with learned potentials and DFT found. Each semilocal method relaxed those, and any hybrid's or VASP's values are single points. A positive binding is a gain. One that breaks or much stretches a bond of the slab counts as reacted, and is used only where no other was found, or where most clusters react. A cluster is heaped if an atom sits on top of others, or stands over 1.2 Å above one and clearly further from the slab, so an upright one counts. Any other is called flat, and can be tilted, puckered or even three-dimensional. Either may be a saddle. This method missed our own marks against measurements. In r²SCAN+rVV10, dimers' binding on metals had a median error of 47% (0.09 eV; always guessing the measured median gives 34%), too strong in 6 of 14, with the right sign in 10 of 11 changes over 0.1 eV. Lone atoms' binding, nearly all on metals, had a median error of 26% (0.53 eV; always guessing the measured median gives 15%), too strong in 21 of 26, with the right sign in 48 of 62 changes over 0.1 eV. Whether the flat cluster of six is the lower gave the observed wetting in 50 of 59 pairs, and wrongly said 'wets' in 9 and 'does not wet' in 0, while guessing that metals alone are wetted gets 50. No nitride, silica or passivated face was among these. The search can miss a form's lowest cluster, and the slab, its mesh or a sheet's cell can be too small. A search of twice the effort from another seed, on 25 random pairs whose surface mostly stays intact, ended over 0.1 eV lower for 8 of 129 structures and as much higher for 1 (by at most 1.2 eV, or 11% of that one's binding against free atoms). It found 6 forms that the first hadn't, and missed 3. With a denser mesh (and a metal one layer thicker) or a wider sheet, the binding per atom of 12 clusters of four against free atoms moved by at most 0.09 eV (2%). Heaped less flat moved by at most 0.11 eV (10% of its mean size), but for one case whose new search missed the lowest heap, by 2.0 eV."], "members": [{"member": "2 atoms", "note": "The cluster that the energies use lies wholly beneath the slab's top layer, so they say nothing of how the metal binds to this surface or wets it. A reacted structure lies 0.9 eV lower in r²SCAN+rVV10. Its own record lists doubts.", "r²SCAN+rVV10": -1.84, "rev-vdW-DF2": -1.8, "HSE06+D3(BJ)": -0.97}, {"member": "3 atoms", "note": "Its flat form's atoms differ in height by 1.4 Å, so that form isn't a level layer. The cluster that the energies use lies wholly beneath the slab's top layer, so they say nothing of how the metal binds to this surface or wets it. A reacted structure lies 0.5 eV lower in r²SCAN+rVV10. Its own record lists doubts.", "r²SCAN+rVV10": -0.49, "rev-vdW-DF2": 0.11}, {"member": "4 atoms", "note": "Its flat form's atoms differ in height by 2.5 Å, so that form isn't a level layer. The cluster that the energies use lies wholly beneath the slab's top layer, so they say nothing of how the metal binds to this surface or wets it. A reacted structure lies 1.2 eV lower in r²SCAN+rVV10. Its own record lists doubts.", "r²SCAN+rVV10": -1.02, "PBEsol": -0.73, "rev-vdW-DF2": -0.8}, {"member": "5 atoms", "note": "Its flat form's atoms differ in height by 1.9 Å, so that form isn't a level layer. Its heaped form reaches 1.1 Å deeper than the flat one, into the surface or a hollow of it, and so isn't a mound on top. The cluster that the energies use lies wholly beneath the slab's top layer, so they say nothing of how the metal binds to this surface or wets it. A reacted structure lies 0.3 eV lower in r²SCAN+rVV10. Its own record lists doubts.", "r²SCAN+rVV10": 0.2, "PBEsol": 0.03, "rev-vdW-DF2": 0.35}, {"member": "6 atoms", "note": "Its flat form's atoms differ in height by 1.8 Å, so that form isn't a level layer. Its heaped form reaches 1.0 Å deeper than the flat one, into the surface or a hollow of it, and so isn't a mound on top. The cluster that the energies use lies wholly beneath the slab's top layer, so they say nothing of how the metal binds to this surface or wets it. Its own record lists doubts.", "r²SCAN+rVV10": -0.57, "rev-vdW-DF2": -0.28}], "agreement": {"margin": 0.05, "all methods": {"on_each_member's_sign": {"agree": 3, "disagree": 1, "too_close_to_tell": 1}, "on_each_pair's_order": {"agree": 10, "disagree": 0}}, "rev-vdW-DF2 against r²SCAN+rVV10": {"on_each_member's_sign": {"agree": 4, "disagree": 1}, "on_each_pair's_order": {"agree": 10, "disagree": 0}, "mean_difference": 0.26, "mean_absolute_difference_as_percent_of_the_mean_size": 31.6, "mean_absolute_difference_in_changes_between_members_as_percent_of_their_mean_size": 27.3}, "PBEsol against r²SCAN+rVV10": {"on_each_member's_sign": {"agree": 1, "disagree": 0, "too_close_to_tell": 1}, "on_each_pair's_order": {"agree": 1, "disagree": 0}, "mean_difference": 0.06, "mean_absolute_difference_as_percent_of_the_mean_size": 37.7, "mean_absolute_difference_in_changes_between_members_as_percent_of_their_mean_size": 37.7}}}, {"quantity": "energy per atom over the bulk metal, in eV", "methods_and_checks": ["Slab DFT in our DFT code, on the lowest flat and heaped clusters that a search with learned potentials and DFT found. Each semilocal method relaxed those, and any hybrid's or VASP's values are single points. A positive binding is a gain. One that breaks or much stretches a bond of the slab counts as reacted, and is used only where no other was found, or where most clusters react. A cluster is heaped if an atom sits on top of others, or stands over 1.2 Å above one and clearly further from the slab, so an upright one counts. Any other is called flat, and can be tilted, puckered or even three-dimensional. Either may be a saddle. This method missed our own marks against measurements. In r²SCAN+rVV10, dimers' binding on metals had a median error of 47% (0.09 eV; always guessing the measured median gives 34%), too strong in 6 of 14, with the right sign in 10 of 11 changes over 0.1 eV. Lone atoms' binding, nearly all on metals, had a median error of 26% (0.53 eV; always guessing the measured median gives 15%), too strong in 21 of 26, with the right sign in 48 of 62 changes over 0.1 eV. Whether the flat cluster of six is the lower gave the observed wetting in 50 of 59 pairs, and wrongly said 'wets' in 9 and 'does not wet' in 0, while guessing that metals alone are wetted gets 50. No nitride, silica or passivated face was among these. The search can miss a form's lowest cluster, and the slab, its mesh or a sheet's cell can be too small. A search of twice the effort from another seed, on 25 random pairs whose surface mostly stays intact, ended over 0.1 eV lower for 8 of 129 structures and as much higher for 1 (by at most 1.2 eV, or 11% of that one's binding against free atoms). It found 6 forms that the first hadn't, and missed 3. With a denser mesh (and a metal one layer thicker) or a wider sheet, the binding per atom of 12 clusters of four against free atoms moved by at most 0.09 eV (2%). Heaped less flat moved by at most 0.11 eV (10% of its mean size), but for one case whose new search missed the lowest heap, by 2.0 eV."], "members": [{"member": "2 atoms", "note": "The cluster that the energies use lies wholly beneath the slab's top layer, so they say nothing of how the metal binds to this surface or wets it. A reacted structure lies 0.9 eV lower in r²SCAN+rVV10. Its own record lists doubts.", "r²SCAN+rVV10": 0.52, "rev-vdW-DF2": 0.54}, {"member": "3 atoms", "note": "Its flat form's atoms differ in height by 1.4 Å, so that form isn't a level layer. The cluster that the energies use lies wholly beneath the slab's top layer, so they say nothing of how the metal binds to this surface or wets it. A reacted structure lies 0.5 eV lower in r²SCAN+rVV10. Its own record lists doubts.", "r²SCAN+rVV10": 0.37, "PBEsol": -0.19, "rev-vdW-DF2": 0.2}, {"member": "4 atoms", "note": "Its flat form's atoms differ in height by 2.5 Å, so that form isn't a level layer. The cluster that the energies use lies wholly beneath the slab's top layer, so they say nothing of how the metal binds to this surface or wets it. A reacted structure lies 1.2 eV lower in r²SCAN+rVV10. Its own record lists doubts.", "r²SCAN+rVV10": 0.44, "PBEsol": -0.15, "rev-vdW-DF2": 0.26}, {"member": "5 atoms", "note": "Its flat form's atoms differ in height by 1.9 Å, so that form isn't a level layer. Its heaped form reaches 1.1 Å deeper than the flat one, into the surface or a hollow of it, and so isn't a mound on top. The cluster that the energies use lies wholly beneath the slab's top layer, so they say nothing of how the metal binds to this surface or wets it. A reacted structure lies 0.3 eV lower in r²SCAN+rVV10. Its own record lists doubts.", "r²SCAN+rVV10": 0.23, "PBEsol": -0.28, "rev-vdW-DF2": 0.07}, {"member": "6 atoms", "note": "Its flat form's atoms differ in height by 1.8 Å, so that form isn't a level layer. Its heaped form reaches 1.0 Å deeper than the flat one, into the surface or a hollow of it, and so isn't a mound on top. The cluster that the energies use lies wholly beneath the slab's top layer, so they say nothing of how the metal binds to this surface or wets it. Its own record lists doubts.", "r²SCAN+rVV10": 0.22, "rev-vdW-DF2": 0.04}], "agreement": {"margin": 0.04, "all methods": {"on_each_member's_sign": {"agree": 1, "disagree": 3, "too_close_to_tell": 1}, "on_each_pair's_order": {"agree": 8, "disagree": 0, "too_close_to_tell": 2}}, "rev-vdW-DF2 against r²SCAN+rVV10": {"on_each_member's_sign": {"agree": 4, "disagree": 0, "too_close_to_tell": 1}, "on_each_pair's_order": {"agree": 9, "disagree": 0, "too_close_to_tell": 1}, "mean_difference": -0.134, "mean_absolute_difference_as_percent_of_the_mean_size": 39.9, "mean_absolute_difference_in_changes_between_members_as_percent_of_their_mean_size": 51.9}, "PBEsol against r²SCAN+rVV10": {"on_each_member's_sign": {"agree": 0, "disagree": 3}, "on_each_pair's_order": {"agree": 2, "disagree": 0, "too_close_to_tell": 1}, "mean_difference": -0.553, "mean_absolute_difference_as_percent_of_the_mean_size": 159.6, "mean_absolute_difference_in_changes_between_members_as_percent_of_their_mean_size": 38.1}}}]}